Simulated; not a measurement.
{"material": "Pm-3m TbMg(111) on C2/c Ta₂O₅(100)", "family": "metals on semiconductors and insulators", "design": {"substrate": "Ta2O5", "film": "TbMg", "fit": 1}, "method": "One abrupt interface between two stoichiometric slabs in vacuum, at 0 K, with the film strained to the substrate. Indices are on the axes of each space group's standard setting. Each crystal was relaxed beforehand in r²SCAN+rVV10 in VASP. The learned potential PET-MAD ranked its faces and endings, and with D3 chose the arrangement, and but for magnetic metals and some other magnets set the film's thinning and inner displacements and each slab's far face, which DFT holds as they are. r²SCAN+rVV10 in our DFT code (PAW, 480 eV, dipole correction) relaxed up to 6 Å on each side of the interface, and the same atoms of each slab alone, for up to three pairs of endings. The values are those of the pair with the highest work of separation less the cost of its two cuts, which is the potential's less what the bare slabs gain in DFT. Band edges are those of the unstrained bulk crystals in HSE06, plus any spin–orbit shift from r²SCAN in VASP, lined up by the atoms' potentials in each slab's middle, and followed to the interface along any field there.", "check_against_measurements": {"summary": "The barriers were compared with published measurements on 249 pairs, whatever face was measured and with a pair's two barriers related by its measured gap, and were 0.45 eV off for electrons and 0.53 for holes (root mean square), with the largest misses on wide gaps. Their differences between two substrates under one metal beat predicting none, though for electrons only narrowly without the gaps of over 5 eV, but those between two metals on one substrate didn't: they were 0.44 eV off against 0.38, though 70% of those measured at 0.2 eV or more had the right sign. The works were compared with those of 62 pairs, mostly from liquid drops on ceramics or glass and then raised by 28% (the median by which the solid metals' calculated surface energies exceed their liquids' measured surface tensions), and were 0.76 J/m² too high on average, most of all on nitrides, SiC and diamond, and their differences were worse than predicting none (1.04 against 0.54 J/m²). The dipole is unchecked. Where two metals' barriers were calculated to differ by 0.65 eV or more, the measured difference was typically a third of that, so a ranking of metals is the calculation's, and may not hold in real contacts. The 25 electron barriers that were calculated at 0.6 eV or less, with 1.5 eV or more for holes, were 0.5 eV too low on average. About a fifth of the library was added after this comparison: most of its magnets, ordered alloys and semimetals, every crystal of over 24 atoms, and those with Pr, Nd or a noble gas. Eleven electron barriers with those metals, seven of them Cr's, were then 0.77 eV off, or 0.43 without Cr on BN, which was 2.2 eV too low. Three more were stopped unfinished.", "properties": {"electron barrier": {"bar": "missed, with an error in a change of substrate of 0.63 eV, against a bar of 0.40 and 1.31 for predicting no change", "least_change_taken_as_resolved": "0.65 eV"}, "hole barrier": {"bar": "missed, with an error in a change of substrate of 0.80 eV, against a bar of 0.40 and 1.71 for predicting no change", "least_change_taken_as_resolved": "0.8 eV"}}, "failed": {"a barrier's change between two metals on one substrate": "an error of 0.44 eV, against a bar of 0.40 and 0.38 for predicting no change", "work of separation": "an error in a change of 1.04 J/m², against a bar of 0.45 and 0.54 for predicting no change"}}, "known_limit": "Against measurements of liquid metals on crystals with a gap, this method's works of separation did worse than predicting no change. They are those of ideal, clean faces, and can be many times the measured ones, above all on diamond, SiC and nitrides. Where our DFT code holds a lanthanide's 4f shell in the core, it uses pslibrary's PAW files with an added f projector. That projector was set by agreement with VASP, so a repeat in VASP isn't wholly independent. Our DFT code often warns that a k-mesh, which is shifted off Γ, lacks the crystal's symmetry. For 107 bulk crystals with that warning, the HSE06 gaps were within 0.1 eV of VASP's. Its effect on the slabs is untested.", "warnings": ["The 4f electrons of Tb are held in the core, as for a trivalent atom, by pslibrary's PAW files with an added f projector that was set by agreement with VASP.", "This is the B form of Ta₂O₅, which is made under pressure, and not the form of usual films.", "Nothing tests how far the two crystals would react in time, or whether this interface could be grown. Other faces, endings or oxygen contents can give very different values."], "caution": "Some of these results are doubtful; see the notes after them.", "substrate": {"formula": "Ta2O5", "space_group": "C2/c", "lattice_lengths_A": [12.798, 4.838, 5.511], "face": "(100)", "cells_in_the_ending": 1, "outer_planes_before_relaxing": "O₂, Ta₂ at 0.8 Å, O₂ at 1.2 Å, O₂ at 2.5 Å", "on_the_relaxed_bare_face": "each element's outermost atom lies at a depth of 0.0 Å for O and 0.8 Å for Ta", "hse06_gap_eV": 4.69, "r2scan_rvv10_gap_without_spin_orbit_coupling_eV": 3.68, "spin_orbit_coupling_included": true, "bare_ionisation_energy_eV": 8.86, "bare_electron_affinity_eV": 4.17}, "film": {"formula": "TbMg", "space_group": "Pm-3m", "lattice_lengths_A": [3.788, 3.788, 3.788], "face": "(111)", "cells_in_the_ending": 1, "outer_planes_before_relaxing": "Tb, Mg at 1.1 Å, Tb at 2.2 Å", "on_the_relaxed_bare_face": "each element's outermost atom lies at a depth of 0.0 Å for Tb and 0.9 Å for Mg", "note": "The lattice lengths are the unstrained crystal's, and the bare levels the strained film's.", "bare_work_function_eV": 2.86}, "fit": "2 cells of TbMg(111) on 2 of Ta₂O₅(100), with [10-1] along [001], in 53.3 Å² and 108 atoms; the film is strained by +4.3% and +2.9% in the plane and −0.8% along its normal", "values": {"electron_barrier_eV": 0.33, "hole_barrier_eV": 4.36, "work_of_separation_J_per_m2": 1.86, "shortest_distance_across_A": 2.22, "interface_dipole_eV": -1.64}, "standard_errors": {"electron_barrier_eV": 0.2, "hole_barrier_eV": 0.2, "interface_dipole_eV": 0.2}, "definitions": {"electron_barrier_eV": "The substrate's conduction edge less the Fermi level.", "hole_barrier_eV": "The Fermi level less the substrate's valence edge.", "work_of_separation_J_per_m2": "The energy to part the interface into two relaxed slabs, with the film still strained.", "shortest_distance_across_A": "The shortest distance between an atom of the substrate and one of the film.", "interface_dipole_eV": "How far joining raises the film's levels against the substrate's, from where a common vacuum level puts them.", "standard_errors": "Rough allowances for tied endings, a field in a slab, charge in r²SCAN's bands or a semimetal's gap on the k-mesh. They aren't statistical, and leave out the method's own error."}, "search": ["the learned potential PET-MAD, with D3's dispersion, relaxed 32 placings of 2 pairs of endings, and has a work of separation of 1.95 J/m² for this one", "Ta₂O₅ ends, before relaxing and in one cell of its face, in O₂, Ta₂ at 0.8 Å, O₂ at 1.2 Å, O₂ at 2.5 Å", "TbMg ends, before relaxing and in one cell of its face, in Tb, Mg at 1.1 Å, Tb at 2.2 Å", "the potential has no spin, and was given Y in place of Tb"], "other_endings": ["in the same DFT with TbMg ending in Mg, Tb at 1.1 Å, Mg at 2.2 Å, which ranks 0.12 J/m² behind: electron barrier 0.32 eV, hole barrier 4.37 eV, dipole −1.13 eV and work of separation 1.74 J/m², with a bare work function of 3.37 eV for TbMg and Mg–O nearest across (its joined cell's furthest atom, of Tb, moved 0.87 Å; less sure, for charge in r²SCAN's own bands)"], "bonding": "shortest distance across 2.22 Å (Tb–O, the film's atom first); contacts within 1.17 times their covalent radii and 0.7 Å of both atoms' shortest: Tb–O 15.0 per nm² at 2.22–2.58 Å, Mg–Ta 1.9 per nm² at 3.58 Å", "structure": {"cell_A": [[0.0, 5.511, 0.0], [-9.676, 0.0, 0.0], [0.0, 0.0, 44.8]], "symbols": "O O Ta Ta O O O O O O Ta Ta O O O O Ta Ta O O O O O O Ta Ta O O O O Ta Ta O O O O O O Ta Ta O O O O Ta Ta O O O O O O Ta Ta O O O O Ta Ta O O O O O O Ta Ta O O O O Ta Ta O O O O O O Ta Ta O O Mg Tb Mg Tb Mg Tb Mg Tb Mg Tb Mg Tb Mg Tb Mg Tb Mg Tb Mg Tb Mg Tb Mg Tb", "substrate_atoms": 84, "positions_from_the_learned_potential_A": [[-4.7, 5.14, 6.92], [-0.15, 2.39, 6.92], [-3.76, 3.65, 7.73], [-1.08, 0.89, 7.72], [-2.57, 2.12, 7.73], [-2.28, 4.88, 7.73], [-0.5, 0.99, 9.52], [-4.35, 3.74, 9.52], [-2.14, 2.86, 10.86], [-2.7, 0.11, 10.86], [-1.19, 1.34, 11.25], [-3.64, 4.09, 11.25], [-0.35, 5.05, 12.07], [-4.49, 2.29, 12.07], [-2.07, 1.22, 13.17], [-2.77, 3.98, 13.17], [-1.23, 4.94, 13.99], [-3.61, 2.19, 13.99], [-0.27, 3.41, 14.37], [-4.56, 0.66, 14.37], [-2.88, 2.55, 15.72], [-1.96, 5.3, 15.72], [-4.56, 4.44, 17.07], [-0.27, 1.68, 17.07], [-3.61, 2.91, 17.45], [-1.23, 0.15, 17.45], [-2.77, 1.12, 18.27], [-2.07, 3.88, 18.27], [-4.47, 2.82, 19.41], [-0.36, 0.06, 19.4], [-3.62, 0.98, 20.09], [-1.22, 3.73, 20.07], [-2.7, 4.98, 20.63], [-2.13, 2.22, 20.64], [-0.31, 4.17, 21.77], [-4.52, 1.41, 21.81], [-2.16, 0.54, 23.24], [-2.7, 3.29, 23.27], [-1.19, 4.37, 23.36], [-3.66, 1.61, 23.41], [-0.23, 2.93, 24.32], [-4.56, 0.18, 24.42], [-9.54, 5.14, 6.92], [-4.99, 2.39, 6.92], [-8.6, 3.65, 7.73], [-5.92, 0.89, 7.72], [-7.41, 2.12, 7.73], [-7.12, 4.88, 7.73], [-5.33, 0.99, 9.52], [-9.18, 3.74, 9.52], [-6.98, 2.86, 10.86], [-7.54, 0.11, 10.86], [-6.03, 1.34, 11.25], [-8.48, 4.09, 11.25], [-5.19, 5.05, 12.07], [-9.33, 2.29, 12.07], [-6.91, 1.22, 13.17], [-7.6, 3.98, 13.17], [-6.07, 4.94, 13.99], [-8.44, 2.19, 13.99], [-5.11, 3.41, 14.37], [-9.4, 0.66, 14.37], [-7.72, 2.55, 15.72], [-6.8, 5.3, 15.72], [-9.4, 4.44, 17.07], [-5.11, 1.68, 17.07], [-8.44, 2.91, 17.45], [-6.07, 0.15, 17.45], [-7.6, 1.12, 18.27], [-6.91, 3.88, 18.27], [-9.34, 2.78, 19.4], [-5.17, 0.03, 19.4], [-8.48, 1.0, 20.21], [-6.04, 3.76, 20.22], [-7.52, 4.99, 20.58], [-6.98, 2.24, 20.57], [-5.53, 4.07, 22.11], [-8.96, 1.32, 22.09], [-7.22, 0.01, 24.13], [-7.19, 2.76, 24.12], [-5.75, 4.18, 23.99], [-8.67, 1.42, 23.97], [-4.61, 2.76, 24.77], [-0.18, 5.51, 24.64], [-7.13, 4.08, 37.88], [-8.77, 1.33, 36.86], [-0.72, 4.08, 36.13], [-7.18, 4.08, 34.87], [-8.79, 1.33, 33.72], [-0.75, 4.09, 32.71], [-7.2, 4.09, 31.63], [-8.9, 1.33, 30.56], [-0.67, 4.08, 29.05], [-7.08, 4.13, 28.57], [-8.83, 1.38, 27.47], [-8.43, 4.12, 25.6], [-2.29, 1.33, 37.88], [-3.93, 4.08, 36.86], [-5.56, 1.33, 36.13], [-2.34, 1.33, 34.87], [-3.96, 4.09, 33.72], [-5.58, 1.33, 32.71], [-2.36, 1.33, 31.63], [-3.88, 4.1, 30.44], [-5.61, 1.37, 29.37], [-2.5, 1.31, 28.44], [-4.26, 4.06, 27.2], [-6.05, 1.35, 25.86]], "relaxed_positions_A": [[-4.7, 5.14, 6.92], [-0.15, 2.39, 6.92], [-3.76, 3.65, 7.73], [-1.08, 0.89, 7.72], [-2.57, 2.12, 7.73], [-2.28, 4.88, 7.73], [-0.5, 0.99, 9.52], [-4.35, 3.74, 9.52], [-2.14, 2.86, 10.86], [-2.7, 0.11, 10.86], [-1.19, 1.34, 11.25], [-3.64, 4.09, 11.25], [-0.35, 5.05, 12.07], [-4.49, 2.29, 12.07], [-2.07, 1.22, 13.17], [-2.77, 3.98, 13.17], [-1.23, 4.94, 13.99], [-3.61, 2.19, 13.99], [-0.27, 3.41, 14.37], [-4.56, 0.66, 14.37], [-2.88, 2.55, 15.72], [-1.96, 5.3, 15.72], [-4.56, 4.44, 17.07], [-0.27, 1.68, 17.07], [-3.61, 2.91, 17.45], [-1.23, 0.15, 17.45], [-2.77, 1.12, 18.27], [-2.07, 3.88, 18.27], [-4.48, 2.83, 19.39], [-0.36, 0.08, 19.38], [-3.64, 1.02, 20.13], [-1.21, 3.76, 20.1], [-2.7, 5.0, 20.61], [-2.14, 2.24, 20.61], [-0.34, 4.17, 21.8], [-4.53, 1.38, 21.83], [-2.28, 0.45, 23.31], [-2.67, 3.21, 23.32], [-1.21, 4.37, 23.4], [-3.72, 1.61, 23.47], [-0.24, 2.92, 24.38], [-4.63, 0.18, 24.55], [-9.54, 5.14, 6.92], [-4.99, 2.39, 6.92], [-8.6, 3.65, 7.73], [-5.92, 0.89, 7.72], [-7.41, 2.12, 7.73], [-7.12, 4.88, 7.73], [-5.33, 0.99, 9.52], [-9.18, 3.74, 9.52], [-6.98, 2.86, 10.86], [-7.54, 0.11, 10.86], [-6.03, 1.34, 11.25], [-8.48, 4.09, 11.25], [-5.19, 5.05, 12.07], [-9.33, 2.29, 12.07], [-6.91, 1.22, 13.17], [-7.6, 3.98, 13.17], [-6.07, 4.94, 13.99], [-8.44, 2.19, 13.99], [-5.11, 3.41, 14.37], [-9.4, 0.66, 14.37], [-7.72, 2.55, 15.72], [-6.8, 5.3, 15.72], [-9.4, 4.44, 17.07], [-5.11, 1.68, 17.07], [-8.44, 2.91, 17.45], [-6.07, 0.15, 17.45], [-7.6, 1.12, 18.27], [-6.91, 3.88, 18.27], [-9.34, 2.8, 19.37], [-5.18, 0.05, 19.37], [-8.48, 1.03, 20.22], [-6.02, 3.8, 20.24], [-7.5, 5.03, 20.58], [-7.0, 2.27, 20.57], [-5.5, 4.06, 22.12], [-9.01, 1.32, 22.08], [-7.26, 0.03, 24.15], [-7.21, 2.79, 24.14], [-5.79, 4.23, 23.99], [-8.68, 1.47, 23.96], [-4.67, 2.79, 24.8], [-0.17, 5.53, 24.62], [-7.03, 4.12, 37.87], [-8.66, 1.36, 36.85], [-0.61, 4.12, 36.13], [-7.07, 4.12, 34.87], [-8.69, 1.37, 33.71], [-0.64, 4.12, 32.71], [-7.09, 4.12, 31.62], [-8.76, 1.36, 30.58], [-0.55, 4.11, 29.1], [-6.94, 4.16, 28.61], [-8.77, 1.41, 27.54], [-8.5, 4.14, 25.71], [-2.19, 1.36, 37.87], [-3.83, 4.12, 36.85], [-5.45, 1.36, 36.13], [-2.24, 1.36, 34.87], [-3.85, 4.12, 33.71], [-5.48, 1.37, 32.71], [-2.25, 1.37, 31.62], [-3.77, 4.13, 30.43], [-5.5, 1.4, 29.4], [-2.42, 1.35, 28.41], [-4.13, 4.08, 27.15], [-6.06, 1.4, 25.98]], "largest_force_eV_per_A": 0.067}, "notes_on_the_results": {"warnings": ["The Fermi level has reached r²SCAN's own conduction band, whose carriers hold it back, so the barriers are less sure. The edges are read just behind the relaxed atoms.", "The joined cell has rearranged, moving an atom of Tb in TbMg by 1.9 Å, and another search could end elsewhere."]}, "run_times": ["structure search with the learned potential PET-MAD and D3 (108 atoms): 275 s on 16 vCPUs (AMD EPYC).", "r²SCAN+rVV10 potentials and edges of a bulk crystal in our DFT code (14 atoms): 9 s on 16 vCPUs (Intel Xeon).", "HSE06 band edges of a bulk crystal in our DFT code (14 atoms): 10 s on 16 vCPUs (AMD EPYC).", "r²SCAN+rVV10 relaxation of a slab in our DFT code, 5 runs (24 to 108 atoms): 83 to 551 s each on 16 vCPUs (Intel Xeon).", "r²SCAN+rVV10 single point of a slab in our DFT code, 5 runs (24 to 108 atoms): 25 to 269 s each on 16 vCPUs (Intel Xeon)."]}